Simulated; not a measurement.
{"formula": "Cm5Nb2O12", "space_group": "C2/m", "property": "effective masses", "method": {"name": "r²SCAN without spin–orbit coupling or phonons, as the bare bands' conductivity masses, averaged over each edge's carriers at 300 K", "program": "The DFT code and BoltzTraP2 26.3.1"}, "notes": ["A carrier's mass is the harmonic mean over directions.", "The distance to the next band is the least at one k-point, among the states within 0.1 eV of the edge.", "The moments are held in their order, which a real crystal may have lost at 300 K. Another order, even of nearly the same energy, can halve or double a heavy mass.", "Values are capped at 50 mₑ. A heavier mass is only rough, and the interpolation's noise can make it far too light.", "In reality an actinide's 5f bands are much changed by spin–orbit coupling and by correlation, which are left out, so the figures for any edge that is made of them are only a rough guide.", "The remaining notes are on the crystal's structure and ground state.", "Nearly all the compounds of Cm from which the hull is built are copies of like elements' compounds, so a missing competing phase is likelier than usual.", "r²SCAN can choose the wrong magnetic order, or give one to a crystal that really has none."], "caution": "Some of these results are doubtful; see the notes after them.", "structure": {"cell": {"a": 12.667, "b": 6.014, "c": 7.61, "beta": 107.48}, "sites": [["Cm", "2a", 0, 0, 0], ["Cm", "4i", 0.3042, 0, 0.139], ["Cm", "4i", 0.3082, 0, 0.6713], ["Nb", "4h", 0, 0.2348, 0.5], ["O", "4i", -0.0003, 0, 0.3093], ["O", "4i", 0.499, 0, 0.6801], ["O", "8j", 0.1549, 0.2509, 0.0762], ["O", "8j", 0.1614, 0.2622, 0.5812]], "relaxed_in": "r²SCAN", "starting_structure": "a guess, made by putting other elements into another crystal's structure, with its cell estimated from like compounds, by learned potentials and a fit to DFT's volumes"}, "values": {"electron_mass_mₑ": 2.2, "electron_masses_by_direction_mₑ": {"along c": 0.8, "along b": 10, "normal to the bc plane": "over 50"}, "electron_density_of_states_mass_mₑ": 4.5, "effective_density_of_conduction_states_at_300_K_per_cm3": 2.4e+20, "distance_to_the_next_conduction_band_of_its_spin_eV": 0.46, "hole_mass_mₑ": 4.2, "hole_masses_by_direction_mₑ": {"along c": 1.9, "along b": 5.3, "normal to the bc plane": "over 50"}, "hole_density_of_states_mass_mₑ": 6.1, "effective_density_of_valence_states_at_300_K_per_cm3": 3.8e+20, "distance_to_the_next_valence_band_of_its_spin_eV": 1.14}, "ground_state": {"method": "r²SCAN", "program": "dft", "energy_above_hull_meV_per_atom": 1, "magnetic_order": "antiferromagnetic", "kind_of_order_is_decided_in_this_method": false}, "notes_on_the_results": {"notes": ["Electrons: 0.80 mₑ along c, 10.1 along b and 200 normal to the bc plane, with a harmonic mean of 2.22. Their density-of-states mass, with all bands and valleys, is 4.49 mₑ. At the edge's own wavevector, the next band of its spin lies 0.69 eV higher. Among the states within 0.1 eV of the edge, that vertical distance falls to about 0.46 eV.", "Holes: 1.89 mₑ along c, 5.35 along b and 2700 normal to the bc plane, with a harmonic mean of 4.19. Their density-of-states mass, with all bands and valleys, is 6.11 mₑ. At the edge's own wavevector, the next band of its spin lies 1.29 eV lower. Among the states within 0.1 eV of the edge, that vertical distance falls to about 1.14 eV.", "The gap of these bands, 0.77 eV, is well under HSE06's, 1.59, so their edges may be other states than the real ones, or have other shapes.", "The magnetic cell is twice as large as the crystal's primitive cell. That folds the bands, so the next band can be the same one, brought from another wavevector.", "The remaining notes are on the crystal's structure and ground state.", "The magnetic order is undecided, since the lowest states are too close to rank with confidence.", "The gap depends on the order: in r²SCAN and on the same k-points, another state, with a net moment of 6.0 μB per formula unit, has a gap that is 0.19 eV narrower.", "At its size, the gap in r²SCAN is typically 20 to 40% too narrow, by our tests, and can be under half the real one."], "on_the_method": {"known_error": "We have no test on magnets or on bands as narrow as its holes', whose masses depend strongly on the functional, and whose real carriers often hop as small polarons."}}, "run_times": {"this_property": ["r²SCAN single point with band energies, 7 runs (38 atoms, 90 k-points, spin-polarised): from 5.9 min (bands at 55 k-points) to 12 min (bands at 295 k-points) on 16 vCPUs (Intel Xeon), summing to 65 min.", "BoltzTraP2, band interpolation and Boltzmann transport (38 atoms, 6 bands, 578 irreducible k-points): 6 s on 4 vCPUs (Intel Xeon).", "Together these used 17 vCPU-hours."]}}